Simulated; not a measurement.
{"series": "Diffusion of Cu along the Σ9 (114)[1-10] symmetric tilt boundary of metals", "what_changes": "the host", "about": "These values are gathered from the members' own records, and the series may have further members that aren't given here. A pair of members is compared in the methods that have both. The methods disagree on it if two put it in opposite orders, each by more than any stated margin, and it's otherwise too close to tell if one is within that margin. Signs are counted likewise. A percentage is null where the mean size is within the margin. Agreement between methods doesn't show that they're right.", "quantities": [{"quantity": "activation energy in the easiest direction, in eV", "methods_and_checks": ["r²SCAN forms and saddles in the DFT code, from a learned potential's search, with the other methods as single points on those structures, scaled to their own lattices. They're at 0 K, with one defect in a small periodic cell. Each activation energy counts from the lowest state in its own cell, so a boundary that binds the mover can have a higher one than the crystal and still carry more. H, B, C, N and O were made to travel only as interstitials. This sort missed its lab check, of activation energies in metals. Differences between guests in one metal were off by 0.41 eV, or 148% of their measured size. Differences between metals' self-diffusion were off by 0.50 eV, or 54% of their measured size. Most guests' measurements are of the triple product, which includes segregation, and were compared with the route's top over the guest in the perfect crystal. The median of three of our higher-energy boundaries stood for a polycrystal. Each was taken in its easiest direction, though a real polycrystal needs the harder ones too."], "members": [{"member": "Al (fcc)", "note": "For Cu as an interstitial, or on a site beside an interstitial Al atom, at the boundary: in this narrow cell it can travel through its periodic image, by a closed row of displaced atoms or by leaving a part of itself behind, which is no lone defect's route. Such forms, and the hops whose proposed paths do so, were set aside. ", "r²SCAN": 1.02, "PBEsol": 0.93, "RPBE": 0.85}, {"member": "Mo (bcc)", "r²SCAN": 1.79, "PBEsol": 1.78, "RPBE": 1.64}, {"member": "Rh (fcc)", "r²SCAN": 2.44, "PBEsol": 2.67, "RPBE": 2.25}, {"member": "Ta (bcc)", "note": "For Cu as an interstitial, or on a site beside an interstitial Ta atom, at the boundary: in this narrow cell it can travel through its periodic image, by a closed row of displaced atoms or by leaving a part of itself behind, which is no lone defect's route. Such forms, and the hops whose proposed paths do so, were set aside. For Cu as an interstitial, or on a site beside an interstitial Ta atom, at the boundary: its highest hop along [1-10] moves 5 atoms at once, by 8.4 Å in all, in a cell only 8.6 Å wide, so its barrier may depend on that width.", "r²SCAN": 2.31, "PBEsol": 2.42, "RPBE": 2.33}, {"member": "W (bcc)", "r²SCAN": 1.95, "PBEsol": 1.92, "RPBE": 1.82}, {"member": "Ir (fcc)", "r²SCAN": 2.49, "PBEsol": 2.7, "RPBE": 2.33}], "agreement": {"margin": 0.05, "all methods": {"on_each_member's_sign": {"agree": 6, "disagree": 0}, "on_each_pair's_order": {"agree": 12, "disagree": 1, "too_close_to_tell": 2}}, "PBEsol against r²SCAN": {"on_each_member's_sign": {"agree": 6, "disagree": 0}, "on_each_pair's_order": {"agree": 14, "disagree": 0, "too_close_to_tell": 1}, "mean_difference": 0.07, "mean_absolute_difference_as_percent_of_the_mean_size": 5.7, "mean_absolute_difference_in_changes_between_members_as_percent_of_their_mean_size": 25.3}, "RPBE against r²SCAN": {"on_each_member's_sign": {"agree": 6, "disagree": 0}, "on_each_pair's_order": {"agree": 12, "disagree": 1, "too_close_to_tell": 2}, "mean_difference": -0.13, "mean_absolute_difference_as_percent_of_the_mean_size": 6.8, "mean_absolute_difference_in_changes_between_members_as_percent_of_their_mean_size": 12.2}}}, {"quantity": "segregation energy of the lowest state, in eV (negative where it's bound)", "methods_and_checks": ["r²SCAN forms and saddles in the DFT code, from a learned potential's search, with the other methods as single points on those structures, scaled to their own lattices. They're at 0 K, with one defect in a small periodic cell. Each activation energy counts from the lowest state in its own cell, so a boundary that binds the mover can have a higher one than the crystal and still carry more. H, B, C, N and O were made to travel only as interstitials. This sort missed its lab check, of activation energies in metals. Differences between guests in one metal were off by 0.41 eV, or 148% of their measured size. Differences between metals' self-diffusion were off by 0.50 eV, or 54% of their measured size. Most guests' measurements are of the triple product, which includes segregation, and were compared with the route's top over the guest in the perfect crystal. The median of three of our higher-energy boundaries stood for a polycrystal. Each was taken in its easiest direction, though a real polycrystal needs the harder ones too."], "members": [{"member": "Al (fcc)", "note": "For Cu as an interstitial, or on a site beside an interstitial Al atom, at the boundary: in this narrow cell it can travel through its periodic image, by a closed row of displaced atoms or by leaving a part of itself behind, which is no lone defect's route. Such forms, and the hops whose proposed paths do so, were set aside. ", "r²SCAN": -0.36, "PBEsol": -0.4, "RPBE": -0.29}, {"member": "Mo (bcc)", "r²SCAN": -1.08, "PBEsol": -1.02, "RPBE": -0.87}, {"member": "Rh (fcc)", "r²SCAN": -0.25, "PBEsol": -0.26, "RPBE": -0.21}, {"member": "Ta (bcc)", "note": "For Cu as an interstitial, or on a site beside an interstitial Ta atom, at the boundary: in this narrow cell it can travel through its periodic image, by a closed row of displaced atoms or by leaving a part of itself behind, which is no lone defect's route. Such forms, and the hops whose proposed paths do so, were set aside. For Cu as an interstitial, or on a site beside an interstitial Ta atom, at the boundary: its highest hop along [1-10] moves 5 atoms at once, by 8.4 Å in all, in a cell only 8.6 Å wide, so its barrier may depend on that width.", "r²SCAN": -0.76, "PBEsol": -0.8, "RPBE": -0.71}, {"member": "W (bcc)", "r²SCAN": -1.25, "PBEsol": -1.17, "RPBE": -1.02}, {"member": "Ir (fcc)", "r²SCAN": -0.46, "PBEsol": -0.49, "RPBE": -0.43}], "agreement": {"margin": 0.05, "all methods": {"on_each_member's_sign": {"agree": 6, "disagree": 0}, "on_each_pair's_order": {"agree": 15, "disagree": 0}}, "PBEsol against r²SCAN": {"on_each_member's_sign": {"agree": 6, "disagree": 0}, "on_each_pair's_order": {"agree": 15, "disagree": 0}, "mean_difference": 0.00333, "mean_absolute_difference_as_percent_of_the_mean_size": 6.3, "mean_absolute_difference_in_changes_between_members_as_percent_of_their_mean_size": 12.3}, "RPBE against r²SCAN": {"on_each_member's_sign": {"agree": 6, "disagree": 0}, "on_each_pair's_order": {"agree": 15, "disagree": 0}, "mean_difference": 0.105, "mean_absolute_difference_as_percent_of_the_mean_size": 15.1, "mean_absolute_difference_in_changes_between_members_as_percent_of_their_mean_size": 20.5}}}, {"quantity": "activation energy in the easiest direction less the perfect crystal's, in eV", "methods_and_checks": ["r²SCAN forms and saddles in the DFT code, from a learned potential's search, with the other methods as single points on those structures, scaled to their own lattices. They're at 0 K, with one defect in a small periodic cell. Each activation energy counts from the lowest state in its own cell, so a boundary that binds the mover can have a higher one than the crystal and still carry more. H, B, C, N and O were made to travel only as interstitials. This sort missed its lab check, of activation energies in metals. Differences between guests in one metal were off by 0.41 eV, or 148% of their measured size. Differences between metals' self-diffusion were off by 0.50 eV, or 54% of their measured size. Most guests' measurements are of the triple product, which includes segregation, and were compared with the route's top over the guest in the perfect crystal. The median of three of our higher-energy boundaries stood for a polycrystal. Each was taken in its easiest direction, though a real polycrystal needs the harder ones too."], "members": [{"member": "Al (fcc)", "note": "For Cu as an interstitial, or on a site beside an interstitial Al atom, at the boundary: in this narrow cell it can travel through its periodic image, by a closed row of displaced atoms or by leaving a part of itself behind, which is no lone defect's route. Such forms, and the hops whose proposed paths do so, were set aside. ", "r²SCAN": -0.37, "PBEsol": -0.41, "RPBE": -0.29}, {"member": "Mo (bcc)", "r²SCAN": -2.45, "PBEsol": -2.28, "RPBE": -2.17}, {"member": "Rh (fcc)", "r²SCAN": -1.0, "PBEsol": -1.12, "RPBE": -0.96}, {"member": "Ta (bcc)", "note": "For Cu as an interstitial, or on a site beside an interstitial Ta atom, at the boundary: in this narrow cell it can travel through its periodic image, by a closed row of displaced atoms or by leaving a part of itself behind, which is no lone defect's route. Such forms, and the hops whose proposed paths do so, were set aside. For Cu as an interstitial, or on a site beside an interstitial Ta atom, at the boundary: its highest hop along [1-10] moves 5 atoms at once, by 8.4 Å in all, in a cell only 8.6 Å wide, so its barrier may depend on that width.", "r²SCAN": -0.54, "PBEsol": -0.71, "RPBE": -0.63}, {"member": "W (bcc)", "r²SCAN": -3.35, "PBEsol": -3.09, "RPBE": -2.93}, {"member": "Ir (fcc)", "r²SCAN": -1.53, "PBEsol": -1.66, "RPBE": -1.48}], "agreement": {"margin": 0.05, "all methods": {"on_each_member's_sign": {"agree": 6, "disagree": 0}, "on_each_pair's_order": {"agree": 15, "disagree": 0}}, "PBEsol against r²SCAN": {"on_each_member's_sign": {"agree": 6, "disagree": 0}, "on_each_pair's_order": {"agree": 15, "disagree": 0}, "mean_difference": -0.005, "mean_absolute_difference_as_percent_of_the_mean_size": 9.6, "mean_absolute_difference_in_changes_between_members_as_percent_of_their_mean_size": 14.8}, "RPBE against r²SCAN": {"on_each_member's_sign": {"agree": 6, "disagree": 0}, "on_each_pair's_order": {"agree": 15, "disagree": 0}, "mean_difference": 0.13, "mean_absolute_difference_as_percent_of_the_mean_size": 10.4, "mean_absolute_difference_in_changes_between_members_as_percent_of_their_mean_size": 15.6}}}, {"quantity": "activation energy of that mover's dilute flux in the easiest direction less the perfect crystal's, in eV (with the segregation energy counted)", "methods_and_checks": ["r²SCAN forms and saddles in the DFT code, from a learned potential's search, with the other methods as single points on those structures, scaled to their own lattices. They're at 0 K, with one defect in a small periodic cell. Each activation energy counts from the lowest state in its own cell, so a boundary that binds the mover can have a higher one than the crystal and still carry more. H, B, C, N and O were made to travel only as interstitials. This sort missed its lab check, of activation energies in metals. Differences between guests in one metal were off by 0.41 eV, or 148% of their measured size. Differences between metals' self-diffusion were off by 0.50 eV, or 54% of their measured size. Most guests' measurements are of the triple product, which includes segregation, and were compared with the route's top over the guest in the perfect crystal. The median of three of our higher-energy boundaries stood for a polycrystal. Each was taken in its easiest direction, though a real polycrystal needs the harder ones too."], "members": [{"member": "Al (fcc)", "note": "For Cu as an interstitial, or on a site beside an interstitial Al atom, at the boundary: in this narrow cell it can travel through its periodic image, by a closed row of displaced atoms or by leaving a part of itself behind, which is no lone defect's route. Such forms, and the hops whose proposed paths do so, were set aside. ", "r²SCAN": -0.73, "PBEsol": -0.81, "RPBE": -0.58}, {"member": "Mo (bcc)", "r²SCAN": -3.52, "PBEsol": -3.3, "RPBE": -3.04}, {"member": "Rh (fcc)", "r²SCAN": -1.25, "PBEsol": -1.37, "RPBE": -1.17}, {"member": "Ta (bcc)", "note": "For Cu as an interstitial, or on a site beside an interstitial Ta atom, at the boundary: in this narrow cell it can travel through its periodic image, by a closed row of displaced atoms or by leaving a part of itself behind, which is no lone defect's route. Such forms, and the hops whose proposed paths do so, were set aside. For Cu as an interstitial, or on a site beside an interstitial Ta atom, at the boundary: its highest hop along [1-10] moves 5 atoms at once, by 8.4 Å in all, in a cell only 8.6 Å wide, so its barrier may depend on that width.", "r²SCAN": -1.29, "PBEsol": -1.51, "RPBE": -1.33}, {"member": "W (bcc)", "r²SCAN": -4.61, "PBEsol": -4.26, "RPBE": -3.96}, {"member": "Ir (fcc)", "r²SCAN": -1.99, "PBEsol": -2.16, "RPBE": -1.91}], "agreement": {"margin": 0.05, "all methods": {"on_each_member's_sign": {"agree": 6, "disagree": 0}, "on_each_pair's_order": {"agree": 14, "disagree": 0, "too_close_to_tell": 1}}, "PBEsol against r²SCAN": {"on_each_member's_sign": {"agree": 6, "disagree": 0}, "on_each_pair's_order": {"agree": 14, "disagree": 0, "too_close_to_tell": 1}, "mean_difference": -0.00333, "mean_absolute_difference_as_percent_of_the_mean_size": 8.7, "mean_absolute_difference_in_changes_between_members_as_percent_of_their_mean_size": 15.1}, "RPBE against r²SCAN": {"on_each_member's_sign": {"agree": 6, "disagree": 0}, "on_each_pair's_order": {"agree": 14, "disagree": 0, "too_close_to_tell": 1}, "mean_difference": 0.233, "mean_absolute_difference_as_percent_of_the_mean_size": 11.1, "mean_absolute_difference_in_changes_between_members_as_percent_of_their_mean_size": 17.5}}}]}